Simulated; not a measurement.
{"series": "Adsorption of HBr on the Cl-ended (100) faces of Si and Ge", "what_changes": "the share of Ge", "about": "These values are gathered from the members' own records, and the series may have further members that aren't given here. A pair of members is compared in the methods that have both. The methods disagree on it if two put it in opposite orders, each by more than any stated margin, and it's otherwise too close to tell if one is within that margin. Signs are counted likewise. A percentage is null where the mean size is within the margin. Agreement between methods doesn't show that they're right.", "quantities": [{"quantity": "adsorption energy, in eV", "methods_and_checks": ["Plane-wave PAW DFT, with one adsorbate in a periodic slab's cell. A learned potential proposed the poses, r²SCAN+rVV10 relaxed the best, and the other functionals took its lowest structure, which they relaxed again on metals and left as it was elsewhere, so another form may be lower in them. Each value is for the lowest structure found in which the adsorbate stays whole, counted from the clean slab and the free adsorbate, and is negative for binding. A member that reacted in every start, or in effect in its lowest structure, is missing. Reactions weren't searched for and no barrier was calculated, so a member with no remark on a lower product may be only metastable too. Members can also differ in their cell, as each one's coverage shows, and unlike surfaces in their slab's thickness and in how fully they're ended."], "members": [{"member": "Si(100)-(2×1), with one Cl on each dimer atom", "note": "0.8 per nm²; no bond to the surface; its class is unchecked against measurements", "r²SCAN+rVV10": -0.17, "rev-vdW-DF2": -0.14, "RPBE-D3": -0.15, "HSE06-D3": -0.19, "ωB97M-V": -0.17}, {"member": "Si₀.₅Ge₀.₅(100)-(2×1), with one Cl on each dimer atom", "note": "0.8 per nm²; no bond to the surface; its class is unchecked against measurements", "r²SCAN+rVV10": -0.17, "rev-vdW-DF2": -0.14, "RPBE-D3": -0.15, "HSE06-D3": -0.19, "ωB97M-V": -0.17}, {"member": "Ge(100)-(2×1), with one Cl on each dimer atom", "note": "0.8 per nm²; no bond to the surface; its class is unchecked against measurements", "r²SCAN+rVV10": -0.17, "rev-vdW-DF2": -0.14, "RPBE-D3": -0.16, "HSE06-D3": -0.19, "ωB97M-V": -0.17}], "agreement": {"margin": 0.05, "all methods": {"on_each_member's_sign": {"agree": 3, "disagree": 0}, "on_each_pair's_order": {"agree": 0, "disagree": 0, "too_close_to_tell": 3}}, "rev-vdW-DF2 against r²SCAN+rVV10": {"on_each_member's_sign": {"agree": 3, "disagree": 0}, "on_each_pair's_order": {"agree": 0, "disagree": 0, "too_close_to_tell": 3}, "mean_difference": 0.03, "mean_absolute_difference_as_percent_of_the_mean_size": 17.6, "mean_absolute_difference_in_changes_between_members_as_percent_of_their_mean_size": null}, "RPBE-D3 against r²SCAN+rVV10": {"on_each_member's_sign": {"agree": 3, "disagree": 0}, "on_each_pair's_order": {"agree": 0, "disagree": 0, "too_close_to_tell": 3}, "mean_difference": 0.0167, "mean_absolute_difference_as_percent_of_the_mean_size": 9.8, "mean_absolute_difference_in_changes_between_members_as_percent_of_their_mean_size": null}, "HSE06-D3 against r²SCAN+rVV10": {"on_each_member's_sign": {"agree": 3, "disagree": 0}, "on_each_pair's_order": {"agree": 0, "disagree": 0, "too_close_to_tell": 3}, "mean_difference": -0.02, "mean_absolute_difference_as_percent_of_the_mean_size": 11.8, "mean_absolute_difference_in_changes_between_members_as_percent_of_their_mean_size": null}, "ωB97M-V against r²SCAN+rVV10": {"on_each_member's_sign": {"agree": 3, "disagree": 0}, "on_each_pair's_order": {"agree": 0, "disagree": 0, "too_close_to_tell": 3}, "mean_difference": 0.0, "mean_absolute_difference_as_percent_of_the_mean_size": 0.0, "mean_absolute_difference_in_changes_between_members_as_percent_of_their_mean_size": null}}}]}